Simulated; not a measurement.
{"property": "nucleation of a metal on a surface: a small cluster, flat against heaped", "metal": "Ir", "atoms": 4, "substrate": "α-cristobalite SiO₂(101) with 4.9 NH₂ per nm²", "series": ["Ir clusters on α-cristobalite SiO₂(101) with 4.9 NH₂ per nm², by the number of atoms", "Clusters of 4 atoms on α-cristobalite SiO₂(101) with 4.9 NH₂ per nm², by the metal", "Clusters of 4 Ir atoms, by the substrate"], "slab": "The slab was cut from the bulk crystal, with two sheets of tetrahedra. Its lowest layers are held at the bulk's places, and their cut bonds are capped with H. Its top was annealed with the learned potential PET-MAD-S 1.6, and r²SCAN+rVV10 then chose among several forms. Its cell has 120 atoms. Its top sheet keeps the crystal's tilts. So a structure in which the slab's atoms have moved far can count some of that gain as binding.", "method": "Plane-wave PAW DFT, with a dipole correction, a 2×2 k-mesh and 0.03 eV of Gaussian smearing, from which the energies are extrapolated to none. r²SCAN+rVV10 (cutoff 570 eV) chose the structures. PBEsol (510 eV) and rev-vdW-DF2 (510 eV) relaxed those again wherever they give a value, with no wider search. All are on r²SCAN+rVV10's lattice. HSE06+D3(BJ) (510 eV) gives single points on r²SCAN+rVV10's structures. In the DFT code each final energy had a search for lower electronic states with collinear spins, which doesn't try every magnetic order. There is no spin–orbit, zero-point or thermal term, and no vibrations were calculated. The free atom is in each method's lowest state, which needn't be the real atom's.", "search": "The learned potentials PET-MAD-S v1.6.0 and PET-OMat-S v1.0.0 (with D3) and a third one relaxed 470 random, grown and altered starts, and any that split or came within 4.3 Å of its periodic image was dropped. r²SCAN+rVV10 at 450 eV on a 1×1 k-mesh shifted off Γ began to relax 20 of their low structures, and went on with 8, of which 3 had the full settings. A potential also chose some of the relaxations' steps, but every structure here ends on DFT's own forces (at most 0.06 eV/Å, or 0.08 in the other relaxed methods).", "definitions": "A cluster is heaped if an atom sits on top of others, or stands over 1.2 Å above one and clearly further from the slab, so an upright one counts. Any other is called flat, and can be tilted, puckered or even three-dimensional. Either may be a saddle. One under which a bond of the slab has parted counts apart, as reacted. Reactions, alloying and defects weren't searched for. But for their difference, the energies are of the lower of flat and heaped, and a positive binding is a gain.", "known_errors": "This method missed our own marks against measurements. In r²SCAN+rVV10, dimers' binding on metals had a median error of 47% (0.09 eV; always guessing the measured median gives 34%), too strong in 6 of 14, with the right sign in 10 of 11 changes over 0.1 eV. Lone atoms' binding, nearly all on metals, had a median error of 26% (0.53 eV; always guessing the measured median gives 15%), too strong in 21 of 26, with the right sign in 48 of 62 changes over 0.1 eV. Whether the flat cluster of six is the lower gave the observed wetting in 50 of 59 pairs, and wrongly said 'wets' in 9 and 'does not wet' in 0, while guessing that metals alone are wetted gets 50. No nitride, silica or passivated face was among these. A search of twice the effort from another seed, on 25 random pairs of this sort, ended over 0.1 eV lower for 8 of 129 structures and as much higher for 1 (by at most 1.2 eV, or 11% of that one's binding against free atoms). It found 6 forms that the first hadn't, and missed 3. With a denser mesh (and a metal one layer thicker) or a wider sheet, the binding per atom of 12 clusters of four against free atoms moved by at most 0.09 eV (2%). Heaped less flat moved by at most 0.11 eV (10% of its mean size), but for one case whose new search missed the lowest heap, by 2.0 eV.", "doubts": ["Some of these results are doubtful; see the notes after them."], "energies_eV": {"heaped less flat, for the whole cluster (positive if flat is lower)": {"r²SCAN+rVV10": 0.07, "PBEsol": 0.18, "rev-vdW-DF2": -0.23, "HSE06+D3(BJ)": 0.21}, "binding per atom, against lone adatoms": {"r²SCAN+rVV10": 1.11, "PBEsol": 1.11, "rev-vdW-DF2": 1.23, "HSE06+D3(BJ)": 0.83}, "binding of the last atom, against a lone adatom": {"r²SCAN+rVV10": 1.76}, "energy per atom over the bulk metal": {"r²SCAN+rVV10": 3.42, "PBEsol": 3.46, "rev-vdW-DF2": 3.26}, "binding per atom, against free atoms": {"r²SCAN+rVV10": 4.16, "PBEsol": 4.91, "rev-vdW-DF2": 4.45, "HSE06+D3(BJ)": 3.71}, "binding against two clusters, of 2 and 2 atoms": {"r²SCAN+rVV10": 3.0, "PBEsol": 2.85, "rev-vdW-DF2": 3.38, "HSE06+D3(BJ)": 2.65}}, "agreement_on_the_sign": {"heaped less flat, for the whole cluster (positive if flat is lower)": "the methods disagree", "binding per atom, against lone adatoms": "all 4 methods agree"}, "reacted_over_the_lowest_intact_in_r²SCAN+rVV10_eV": -0.78, "structures_in_r²SCAN+rVV10": {"surface_cell_ang": [[12.86, 0.0], [-2.05, 12.69]], "flat": {"shape": "planar", "raised_atoms": 0, "distances_between_neighbours_ang": [2.39, 2.41, 2.42, 2.45, 2.63], "each_atom's_nearest_in_the_slab_ang": ["N 2.19", "N 2.22", "N 2.15", "N 2.09"], "heights_over_the_clean_slab's_highest_atom_but_H_ang": [0.85, 0.64, 0.25, 0.98], "largest_move_of_a_slab_atom_but_H_ang": 1.45, "bader_charge_e": -0.31, "atoms'_Hirshfeld_moments_muB": [1.3, 1.1, 0.9, 0.6], "moment_of_the_cell_muB": 4.0, "highest_filled_and_lowest_empty_level_on_the_mesh_from_the_vacuum_eV": [-3.59, -3.07], "binding_within_the_cluster_lifted_off_and_frozen_eV": 12.39, "binding_of_that_frozen_cluster_to_the_slab_eV": 4.23, "distance_to_its_periodic_image_ang": 9.9, "atoms_from_its_middle_ang": ["Ir -1.06 0.52 0.17", "Ir 0.93 1.84 -0.04", "Ir -1.02 -1.83 -0.43", "Ir 1.15 -0.53 0.30"], "nearest_slab_atoms_ang": ["N 1.88 -2.37 -0.37", "N -2.90 -2.68 -1.03", "N -2.98 1.39 -0.43", "N 2.21 3.42 -0.93", "Si 1.01 -1.57 -1.89", "H -3.58 -1.93 -0.89", "H -3.17 -3.44 -0.40", "H 2.89 -2.43 -0.47", "H 1.52 -3.19 0.10", "H -3.13 2.24 0.10", "H 3.10 3.44 -0.43", "H 1.78 4.33 -0.79", "H -3.80 0.80 -0.28", "O 2.51 -0.93 -2.32", "O 0.07 -0.57 -2.92", "Si -2.67 1.71 -2.14", "Si 2.43 3.00 -2.64", "O -1.43 2.72 -2.17", "Si -2.86 -3.21 -2.72", "H 0.44 -4.70 -1.11", "O 0.99 -2.93 -2.92", "O -2.12 -2.12 -3.62"]}, "heaped": {"shape": "planar", "raised_atoms": 2, "distances_between_neighbours_ang": [2.29, 2.3, 2.31, 2.35, 3.26, 3.28], "each_atom's_nearest_in_the_slab_ang": ["N 2.21", "H 2.45", "H 3.40", "N 2.15"], "heights_over_the_clean_slab's_highest_atom_but_H_ang": [1.02, 2.71, 2.59, 0.93], "largest_move_of_a_slab_atom_but_H_ang": 0.6, "bader_charge_e": -0.25, "atoms'_Hirshfeld_moments_muB": [0.4, -0.9, -1.4, -0.1], "moment_of_the_cell_muB": -2.0, "highest_filled_and_lowest_empty_level_on_the_mesh_from_the_vacuum_eV": [-3.97, -3.19], "binding_within_the_cluster_lifted_off_and_frozen_eV": 13.53, "binding_of_that_frozen_cluster_to_the_slab_eV": 3.03, "distance_to_its_periodic_image_ang": 10.2, "atoms_from_its_middle_ang": ["Ir 0.51 -1.34 -0.79", "Ir -1.00 -0.93 0.90", "Ir -0.52 1.33 0.77", "Ir 1.01 0.95 -0.88"], "nearest_slab_atoms_ang": ["N 2.44 1.90 -2.18", "N 0.48 -3.39 -1.62", "H -2.52 -0.75 -1.02", "H 2.22 2.90 -2.07", "H -0.47 -3.73 -1.46", "H 3.39 1.78 -1.83", "H 1.14 -3.98 -1.12", "Si 0.77 -3.12 -3.32", "O 2.13 -2.25 -3.30", "Si 2.32 1.36 -3.86", "O -0.52 -2.33 -3.83"]}, "reacted": {"shape": "planar", "distances_between_neighbours_ang": [2.33, 2.5, 2.51, 2.52, 2.63], "each_atom's_nearest_in_the_slab_ang": ["H 1.54, N 2.15", "N 1.88", "H 1.58", "N 1.92, N 2.10"], "heights_over_the_clean_slab's_highest_atom_but_H_ang": [0.92, 1.57, 2.33, 0.46], "slab_bonds_parted": {"H–N": 2}, "largest_move_of_a_slab_atom_but_H_ang": 0.6, "bader_charge_e": 0.59, "atoms'_Hirshfeld_moments_muB": [-0.1, 0.0, 0.8, -0.5], "moment_of_the_cell_muB": 0.0, "highest_filled_and_lowest_empty_level_on_the_mesh_from_the_vacuum_eV": [-4.32, -3.64], "distance_to_its_periodic_image_ang": 9.9, "atoms_from_its_middle_ang": ["Ir -1.06 0.56 -0.40", "Ir 1.14 -0.41 0.25", "Ir 0.65 1.74 1.01", "Ir -0.73 -1.89 -0.86"], "nearest_slab_atoms_ang": ["H -2.06 0.33 0.75", "H 1.87 2.72 0.77", "N 1.13 -1.57 -1.23", "N -2.64 -2.45 -1.52", "N -2.65 1.78 -1.18", "H -3.27 -1.67 -1.33", "H -2.69 2.59 -0.56", "H -3.01 -3.27 -1.04", "H -3.57 1.35 -1.13", "Si 1.47 -0.97 -2.80", "Si -2.46 -2.78 -3.25", "H 1.17 -4.26 -1.51", "Si -2.29 2.29 -2.83", "O 0.27 0.01 -3.34"]}}, "states_in_HSE06+D3(BJ)": {"flat": {"moment_of_the_cell_muB": 4.0, "highest_filled_and_lowest_empty_level_on_the_mesh_from_the_vacuum_eV": [-4.05, -2.55]}, "heaped": {"moment_of_the_cell_muB": -2.0, "highest_filled_and_lowest_empty_level_on_the_mesh_from_the_vacuum_eV": [-4.35, -2.62]}, "clean slab": {"band_edges_from_the_vacuum_on_a_2x2_mesh_through_Gamma_eV": [-6.7, -0.61]}, "D3's_part_of_heaped_less_flat_which_can_jump_with_coordination_eV": 0.37}, "lone_adatom": {"binding_against_the_free_atom_eV": {"r²SCAN+rVV10": 3.04, "PBEsol": 3.8, "rev-vdW-DF2": 3.22, "HSE06+D3(BJ)": 2.88}, "in_r²SCAN+rVV10": {"each_atom's_nearest_in_the_slab_ang": ["N 2.04, N 2.11"], "heights_over_the_clean_slab's_highest_atom_but_H_ang": [0.09], "largest_move_of_a_slab_atom_but_H_ang": 0.74, "bader_charge_e": -0.22, "atoms'_Hirshfeld_moments_muB": [1.0], "moment_of_the_cell_muB": 1.0, "highest_filled_and_lowest_empty_level_on_the_mesh_from_the_vacuum_eV": [-3.87, -2.85]}}, "free_atom's_unpaired_electrons": {"r²SCAN+rVV10": 3.0, "PBEsol": 3.0, "rev-vdW-DF2": 3.0, "HSE06+D3(BJ)": 3.0}, "bulk_metal_cohesive_energy_eV": {"r²SCAN+rVV10": 7.58, "PBEsol": 8.38, "rev-vdW-DF2": 7.71}, "clean_slab_in_r²SCAN+rVV10": {"band_edges_from_the_vacuum_on_a_2x2_mesh_through_Gamma_eV": [-5.94, -0.5]}, "other_runs": "Those of the lone adatom, the clean slab and the other references are in this pair's record of two atoms, and each smaller cluster's in its own.", "notes_on_the_results": {"doubts": ["Under the flat cluster of 3, a slab atom over 4.5 Å away moved by 1.6 Å, so its energy may include a change of the surface itself.", "Under the heaped cluster of 3, a slab atom over 4.5 Å away moved by 1.2 Å, so its energy may include a change of the surface itself.", "Under the flat cluster, a slab atom over 4.5 Å away moved by 1.2 Å, so its energy may include a change of the surface itself.", "Under the heaped cluster, a slab atom over 4.5 Å away moved by 1.1 Å, so its energy may include a change of the surface itself.", "With 2 and 4 Ir a reacted structure lies lower in r²SCAN+rVV10, so the intact ones that the energies use are only metastable."]}, "run_times": ["relaxations with a learned potential, and not DFT, 4 runs (124 atoms): 1 to 25 s each on one shared H100.", "search for a cluster's structures on the learned potential PET-MAD-S v1.6.0 (124 atoms): 803 s on 8 vCPUs (Intel Xeon).", "search for a cluster's structures on the learned potential PET-OMat-S v1.0.0 (124 atoms): 842 s on 8 vCPUs (AMD EPYC).", "r²SCAN+rVV10 points of a first look at a cluster (first steps chosen on PET-MAD-S v1.6.0, corrected to them), in the DFT code, 5 runs (124 atoms): 262 to 595 s each on 8 vCPUs (AMD EPYC, Intel Xeon).", "r²SCAN+rVV10 points of a first look at a cluster (first steps chosen on PET-OMat-S v1.0.0, corrected to them), in the DFT code, 7 runs (124 atoms): 379 to 847 s each on 8 vCPUs (AMD EPYC 9755, Intel Xeon).", "r²SCAN+rVV10 points of a first look at a cluster, in the DFT code, 8 runs (124 atoms): 189 to 1,016 s each on 8 vCPUs (AMD EPYC, AMD EPYC 9755, Intel Xeon).", "r²SCAN+rVV10 points that relax a cluster (first steps chosen on PET-MAD-S v1.6.0, corrected to them), in the DFT code, 3 runs (124 atoms): 472 to 669 s each on 8 vCPUs (AMD EPYC 9755, Intel Xeon).", "r²SCAN+rVV10 points that relax a cluster (first steps chosen on PET-OMat-S v1.0.0, corrected to them), in the DFT code, 2 runs (124 atoms): 560 to 639 s each on 8 vCPUs (Intel Xeon).", "r²SCAN+rVV10 points that relax a cluster, in the DFT code, 3 runs (124 atoms): 152 to 495 s each on 8 vCPUs (AMD EPYC, AMD EPYC 9755).", "r²SCAN+rVV10 points that relax a cluster, with the search for lower states (first steps chosen on PET-OMat-S v1.0.0, corrected to them), in the DFT code (124 atoms): 1,607 s on 16 vCPUs (Intel Xeon).", "r²SCAN+rVV10 points that relax a cluster, with the search for lower states, in the DFT code, 2 runs (124 atoms): 657 to 1,062 s each on 16 vCPUs (AMD EPYC, Intel Xeon 6975P-C).", "PBEsol points that relax a cluster, with the search for lower states (first steps chosen on PET-OMat-S v1.0.0, corrected to them), in the DFT code (124 atoms): 235 s on 16 vCPUs (AMD EPYC).", "rev-vdW-DF2 points that relax a cluster, with the search for lower states (first steps chosen on PET-OMat-S v1.0.0, corrected to them), in the DFT code (124 atoms): 663 s on 16 vCPUs (Intel Xeon).", "HSE06+D3(BJ) single point of a cluster on its slab, with the search for lower states, in the DFT code, 2 runs (124 atoms): 5,469 to 8,364 s each on 32 vCPUs (AMD EPYC 9755).", "r²SCAN+rVV10 single points of a cluster lifted off its slab, with the search for lower states, in the DFT code, 2 runs (4 atoms): 403 to 930 s each on 8 vCPUs (Intel Xeon).", "PBEsol points that relax a cluster, with the search for lower states, in the DFT code (124 atoms): 449 s on 16 vCPUs (AMD EPYC).", "rev-vdW-DF2 points that relax a cluster, with the search for lower states, in the DFT code (124 atoms): 383 s on 16 vCPUs (AMD EPYC)."]}